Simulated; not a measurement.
{"formula": "Sr2As6O11", "space_group": "P1", "property": "surface energy and band edges", "of": {"face": "(0 0 1)", "terminations": ["half a plane of O, with As at 0.18 Å beneath it as cut", "half a plane of O, with As at 1.50 Å beneath it as cut"]}, "method": {"name": "r²SCAN on a slab", "program": "dft"}, "notes": ["The cut leaves half of one plane on each side, and a face that ends in a whole plane can have very different values.", "The cut breaks 2.8 As–O (1.84 to 1.85 Å) and 1.4 Sr–O (2.79 Å) bonds per nm², for the two new faces together.", "The slab's two sides differ, so its energy and stress are their means, and any pair of numbers is in the order of the terminations.", "The slab is bare and stoichiometric. A learned potential (PET-OMat) chose its cut and starting positions, from which r²SCAN relaxed it, with its middle held.", "The remaining notes are on the crystal's structure and ground state.", "The gap in r²SCAN is typically 20 to 30% too narrow, by our tests."], "caution": "Some of these results are doubtful; see the notes after them.", "values": {"mean_surface_energy_J_per_m2": null, "ionisation_energy_eV": null, "electron_affinity_eV": null}, "structure": {"cell": {"a": 5.206, "b": 6.895, "c": 8.998, "alpha": 70.06, "beta": 84.93, "gamma": 82.23}, "sites": [["Sr", "1a", 0, 0, 0], ["Sr", "1a", 0.4536, 0.6241, 0.8458], ["As", "1a", 0.0386, 0.9151, 0.5452], ["As", "1a", 0.4752, 0.7053, 0.3458], ["As", "1a", 0.4963, 0.1886, 0.2569], ["As", "1a", 0.5069, 0.1588, 0.7162], ["As", "1a", 0.9704, 0.4447, 0.1708], ["As", "1a", 0.979, 0.4305, 0.6253], ["O", "1a", 0.0127, 0.6357, 0.9973], ["O", "1a", 0.1131, 0.9737, 0.7042], ["O", "1a", 0.2036, 0.7481, 0.2474], ["O", "1a", 0.2275, 0.2472, 0.1308], ["O", "1a", 0.233, 0.3357, 0.7656], ["O", "1a", 0.3563, 0.773, 0.5235], ["O", "1a", 0.5166, 0.9645, 0.893], ["O", "1a", 0.6258, 0.9482, 0.2361], ["O", "1a", 0.7089, 0.3353, 0.1018], ["O", "1a", 0.7331, 0.3168, 0.7689], ["O", "1a", 0.8899, 0.6741, 0.6577]], "relaxed_in": "r²SCAN", "starting_structure": "a guess, made by putting other elements into another crystal's structure, and relaxing or resizing it with learned potentials", "slab": {"atoms": 114, "thickness_A": 25.3, "surface_cell": {"a": 5.21, "b": 13.79, "gamma": 82.2}}}, "ground_state": {"method": "r²SCAN", "program": "dft", "energy_above_hull_meV_per_atom": 5, "magnetic_order": "none"}, "notes_on_the_results": {"notes": ["More than 3.5 Å below the face, neighbouring atoms move 0.6 Å against each other as the slab relaxes, so it may no longer be a piece of this crystal. So its figures are unreliable, and none is given as a value."], "on_the_method": {"known_error": "None applies, since it gives no value."}}, "run_times": {"this_property": ["The learned potential PET-OMat, first guess at the structure, which DFT may not use (19 atoms): 17 s on 4 vCPUs (AMD EPYC).", "The learned potential PET-OMat, screening and relaxations of candidate slabs, 5 runs (at most 128 atoms): from 3.8 min (1 face) to 16 min (15 faces) on 16 vCPUs (AMD EPYC), summing to 32 min.", "r²SCAN single point, 20 runs: from 15 s (19 atoms, 54 k-points) to 14 min (114 atoms, 44 k-points, cell with vacuum) on 16 vCPUs, summing to 64 min.", "r²SCAN single point, 3 runs (19 atoms): from 20 s (45 k-points) to 34 s (48 k-points) on 4 vCPUs (Intel Xeon), summing to 84 s.", "r²SCAN relaxation in a fixed cell, 5 runs (cell with vacuum): from 81 s (57 atoms, 6 k-points, 8 steps) to 7.8 min (114 atoms, 21 k-points, 5 steps) on 16 vCPUs, summing to 23 min.", "r²SCAN single point with band energies, 2 runs (cell with vacuum): 3.2 min (76 atoms, 9 k-points, bands at 20 k-points) and 12 min (114 atoms, 44 k-points, bands at 22 k-points) on 16 vCPUs.", "r²SCAN single point with band energies, 2 runs (19 atoms, bands at 1 k-point): 16 s (18 k-points) and 19 s (24 k-points) on 4 vCPUs (Intel Xeon).", "HSE06 single point with band energies (19 atoms, 18 k-points, bands at 2 k-points): 31 s on 16 vCPUs (Intel Xeon).", "Together these used 36 vCPU-hours.", "These runs were for 5 cuts of its faces together."]}}